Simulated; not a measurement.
{"formula": "VSe2", "space_group": "C2/m", "property": "magnetic ground state among collinear orders", "method": {"name": "r²SCAN+rVV10", "program": "dft", "known_error": "On metals of V to Ni other than oxides and halides in our tests, it told rightly whether a magnet has a net moment or is an antiferromagnet in 82 of 96, made strong magnets' net moments 14% too large on average, and gave moments to 13 of 22 that have no magnetic order. Its competing phases and elements may have used any of our builds. Put on one zero, their energies agreed within 0.13 meV per atom in nine of ten, but about one magnetic run in fifty ended in another state."}, "notes": ["The moments are spins alone, and a site's is that within a sphere whose radius is about 0.4 of its atom's shortest bond.", "The polarisation is averaged over about 0.1 eV.", "Moments that are too large can reverse the polarisation's sign, as they do in iron.", "In our tests, without rVV10, r²SCAN made most magnetic metals' net moments too large, a few by over half. A weak moment can be several times too large, and even a large one may not be real.", "Without a U, r²SCAN+rVV10 can turn an insulating sulfide or selenide with moments into a metal, as r²SCAN did GaV₄S₈ in our tests, though most such metals had no gap in HSE06 either."], "caution": "Some of these results are doubtful; see the notes after them.", "values": {"magnetic_order": "ferromagnetic", "kind_of_order_is_decided_in_this_method": true, "net_moment_μB_per_formula_unit": 1.09, "magnetisation_T": 0.21, "site_moments_μB": {"V": 1.26, "Se": -0.13}, "spin_polarisation_at_fermi_level_percent": 79, "list_of_orders": [{"order": "parallel spins", "energy_meV_per_magnetic_atom": 0}, {"order": "spins opposed in none of the V–V pairs at 3.39 Å and all at 6.12 Å", "energy_meV_per_magnetic_atom": 5.6}, {"order": "spins opposed in half of the V–V pairs at 3.39 Å and none at 6.12 Å", "energy_meV_per_magnetic_atom": 44}, {"order": "spins opposed in half of the V–V pairs at 3.39 Å and all at 6.12 Å", "energy_meV_per_magnetic_atom": 45}, {"order": "spins opposed in all of the V–V pairs at 3.39 Å and all at 6.12 Å", "energy_meV_per_magnetic_atom": 57}]}, "structure": {"cell": {"a": 5.83, "b": 3.465, "c": 6.11, "beta": 90.21}, "sites": [["V", "2a", 0, 0, 0], ["Se", "4i", 0.3327, 0, 0.7496]], "relaxed_in": "r²SCAN+rVV10", "starting_structure": "a guess, made by putting other elements into a known structure and scaling its cell"}, "ground_state": {"method": "r²SCAN+rVV10", "program": "dft", "energy_above_hull_meV_per_atom": 10}, "notes_on_the_results": {"notes": ["By their coarse meshes of k-points, the list's energies can be several meV off.", "The crystal's relaxation began in space group C2/m with 9 atoms in the primitive cell, and ended within 0.03 Å of a smaller cell in that group.", "This is the lowest state found from 15 collinear starts. The list's distances and energies, per V, are from rougher runs with fewer k-points, on the structure relaxed from parallel spins. With the two compared states relaxed and with the full k-points, the best other state lies 4.7 meV per V higher. The list leaves out further states, from +52 up."]}}